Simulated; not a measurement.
{"formula": "Y6Ru5Ag", "space_group": "Immm", "property": "plasma frequency and Fermi velocity", "method": {"name": "r²SCAN", "program": "The DFT code and BoltzTraP2 26.3.1", "known_error": "In our tests on 28 metals, its plasma frequencies missed the measured ones by 13% in the median and were mostly too high, most of all in the magnets Fe and FeSn, at 1.7 and 2.6 times the measured."}, "notes": ["BoltzTraP2 interpolated the bands from 2800 irreducible k-points. The sums over the Fermi surface are at 300 K, without spin–orbit coupling. The plasma frequency is Drude's, unscreened. All electrons are taken to have one mean free path λ, which isn't calculated. Correlations that make electrons heavier are left out."], "values": {"plasma_frequency_eV": 4.81, "rms_fermi_velocity_1e5_m_per_s": 5.8, "resistivity_times_mean_free_path_1e-16_ohm_m2": 13.0, "lowest_plasma_frequency_eV": 4.77, "highest_plasma_frequency_eV": 4.86, "resistivity_times_mean_free_path_along_best_axis_1e-16_ohm_m2": 12.5, "resistivity_times_mean_free_path_along_worst_axis_1e-16_ohm_m2": 13.5}, "structure": {"cell": {"a": 4.85, "b": 6.883, "c": 14.465}, "sites": [["Y", "4g", 0, 0.2386, 0], ["Y", "8l", 0, 0.256, 0.3291], ["Ru", "2b", 0, 0.5, 0.5], ["Ru", "4i", 0, 0, 0.1661], ["Ru", "4j", 0.5, 0, 0.3348], ["Ag", "2c", 0.5, 0.5, 0]], "relaxed_in": "r²SCAN", "starting_structure": "a guess, made by putting other elements into another crystal's structure, and relaxing or resizing it with learned potentials"}, "ground_state": {"method": "r²SCAN", "program": "dft", "energy_above_hull_meV_per_atom": 21, "magnetic_order": "none"}, "notes_on_the_results": {"notes": ["The plasma frequency is 4.86 eV along a, 4.80 along b and 4.77 along c, with a root mean square of 4.81. On their own k-mesh, these sums have 0.53 states per eV and atom at the Fermi level.", "The resistivity times λ is 12.5 × 10⁻¹⁶ Ω m² along a, 13.1 along c and 13.5 along b, with a harmonic mean of 13.0."]}, "run_times": {"this_property": ["r²SCAN single point with band energies, 11 runs (12 atoms, 192 k-points): from 9 s (bands at 65 k-points) to 49 s (bands at 980 k-points) on 16 vCPUs (AMD EPYC), summing to 5.5 min.", "BoltzTraP2, band interpolation and Boltzmann transport, 5 runs (12 atoms, 8 bands): from 5 s (65 irreducible k-points) to 42 s (2,800 irreducible k-points) on 4 vCPUs (Intel Xeon), summing to 67 s.", "Together these used 92 vCPU-minutes."]}}